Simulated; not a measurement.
{"formula": "IrPd3Ga4", "space_group": "R3", "property": "orbital make-up of the electronic states", "method": {"name": "r²SCAN, with Löwdin's projections of the states", "program": "our DFT code", "known_error": "In our tests on 61 crystals, our DFT code and VASP agreed within 0.05 eV on a centre and 1 point on a share nine times in ten, but another choice of orbitals often changes a share by 10 to 60% of itself, and typically moves a centre by 0.1 eV, or by 0.3 for an early metal's d and 0.7 for a metal's p."}, "notes": ["Our DFT code projects the states on free atoms' orbitals, made orthogonal by Löwdin's method, and our own script averages over energy, so counts and shares are approximate.", "A shell's centre is the mean energy of the middle 80% of its filled states, over all its element's atoms, and its marks are the means around their 10% and 90% points. Its count includes its share of the bonds, so a formally empty shell has one too.", "Energies are from the Fermi level, and states are counted down to −12 eV, or −17 for Ga 4s and Ga 4p. A shell may have gaps between its marks, so its centre is a mean and needn't be a level. Weight in a distant band can pull a mark far out, and the centre too.", "Densities of states are of both spins, and are converged to about 5%, except beside narrow peaks and in dips. Those at the Fermi level are averaged over about 0.1 eV, so beside a steep edge they take in its tail.", "The rest of the states lies in shells that aren't named, such as most elements' outer s, or in no orbital, as between the atoms. Most metals' empty p shells aren't projected on, so their neighbours' counts and shares take in part of that weight.", "These states are calculated without spin–orbit coupling, which would split Ir 5d."], "structure": {"cell": {"a": 6.981, "c": 8.32}, "sites": [["Ir", "3a", 0, 0, 0], ["Pd", "9b", 0.0238, 0.7678, 0.4738], ["Ga", "3a", 0, 0, 0.7007], ["Ga", "9b", 0.1058, 0.3901, 0.8995]], "relaxed_in": "r²SCAN", "starting_structure": "a guess, made by putting other elements into another crystal's structure, and relaxing or resizing it with learned potentials"}, "values": {"filled_shells": {"Ir 5d": {"electrons_per_atom": 8.1, "centre_eV": -2.84, "lower_mark_eV": -5.4, "upper_mark_eV": -1.0}, "Pd 4d": {"electrons_per_atom": 9.3, "centre_eV": -3.49, "lower_mark_eV": -5.4, "upper_mark_eV": -1.8}, "Ga 4s": {"electrons_per_atom": 1.1, "centre_eV": -7.05, "lower_mark_eV": -9.8, "upper_mark_eV": -1.8}, "Ga 4p": {"electrons_per_atom": 2.1, "centre_eV": -4.14, "lower_mark_eV": -8.4, "upper_mark_eV": -0.7}}, "states_at_the_fermi_level_per_eV_per_atom": 0.39, "mean_states_per_eV_per_atom_in_ranges_from_the_fermi_level": {"−1.5 to 0 eV": 0.45, "−0.3 to 0 eV": 0.47, "0 to 0.3 eV": 0.33, "0 to 1.5 eV": 0.21}, "shares_at_the_fermi_level_percent": {"Ga 4p": 40, "Pd 4d": 22, "Ir 5d": 20, "Ga 4s": 11, "the rest": 7}, "states_at_the_fermi_level_per_eV_per_atom_of_its_element": {"Ir 5d": 0.62, "Pd 4d": 0.23, "Ga 4s": 0.084, "Ga 4p": 0.31}}, "ground_state": {"method": "r²SCAN", "program": "our DFT code", "energy_above_hull_meV_per_atom": 4, "magnetic_order": "none"}, "notes_on_the_results": {"notes": ["Within 1.5 eV of the Fermi level the density of states, per eV and atom and averaged over about 0.1 eV, is highest (0.65) at −1.45 eV. Within 1.5 eV of the Fermi level it is lowest (0.12) at +0.75 eV."]}, "run_times": {"this_property": ["Our DFT code, r²SCAN single point with density of states (8 atoms, 7×7×7 k-mesh, 14×14×14 k-mesh for the density of states): 34 s on 16 vCPUs (AMD EPYC)."]}}